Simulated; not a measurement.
{"material": "Fd-3m ZrMo₂(100) on Amm2 BaTiO₃(010)", "family": "metals on semiconductors and insulators", "design": {"substrate": "BaTiO3 Amm2", "film": "ZrMo2", "fit": 1}, "method": "One abrupt interface between two stoichiometric slabs in vacuum, at 0 K, with the film strained to the substrate. Indices are on the axes of each space group's standard setting. Each crystal was relaxed beforehand in r²SCAN+rVV10 in VASP. The learned potential PET-MAD ranked its faces and endings, and with D3 chose the arrangement, and but for magnetic metals and some other magnets set the film's thinning and inner displacements and each slab's far face, which DFT holds as they are. r²SCAN+rVV10 in our DFT code (PAW, 480 eV, dipole correction) relaxed up to 6 Å on each side of the interface, and the same atoms of each slab alone, for up to three pairs of endings. The values are those of the pair with the highest work of separation less the cost of its two cuts, which is the potential's less what the bare slabs gain in DFT. Band edges are those of the unstrained bulk crystals in HSE06, plus any spin–orbit shift from r²SCAN in VASP, lined up by the atoms' potentials in each slab's middle, and followed to the interface along any field there.", "check_against_measurements": {"summary": "The barriers were compared with published measurements on 249 pairs, whatever face was measured and with a pair's two barriers related by its measured gap, and were 0.45 eV off for electrons and 0.53 for holes (root mean square), with the largest misses on wide gaps. Their differences between two substrates under one metal beat predicting none, though for electrons only narrowly without the gaps of over 5 eV, but those between two metals on one substrate didn't: they were 0.44 eV off against 0.38, though 70% of those measured at 0.2 eV or more had the right sign. The works were compared with those of 62 pairs, mostly from liquid drops on ceramics or glass and then raised by 28% (the median by which the solid metals' calculated surface energies exceed their liquids' measured surface tensions), and were 0.76 J/m² too high on average, most of all on nitrides, SiC and diamond, and their differences were worse than predicting none (1.04 against 0.54 J/m²). The dipole is unchecked. Where two metals' barriers were calculated to differ by 0.65 eV or more, the measured difference was typically a third of that, so a ranking of metals is the calculation's, and may not hold in real contacts. The 25 electron barriers that were calculated at 0.6 eV or less, with 1.5 eV or more for holes, were 0.5 eV too low on average. About a fifth of the library was added after this comparison: most of its magnets, ordered alloys and semimetals, every crystal of over 24 atoms, and those with Pr, Nd or a noble gas. Eleven electron barriers with those metals, seven of them Cr's, were then 0.77 eV off, or 0.43 without Cr on BN, which was 2.2 eV too low. Three more were stopped unfinished.", "properties": {"electron barrier": {"bar": "missed, with an error in a change of substrate of 0.63 eV, against a bar of 0.40 and 1.31 for predicting no change", "least_change_taken_as_resolved": "0.65 eV"}, "hole barrier": {"bar": "missed, with an error in a change of substrate of 0.80 eV, against a bar of 0.40 and 1.71 for predicting no change", "least_change_taken_as_resolved": "0.8 eV"}}, "failed": {"a barrier's change between two metals on one substrate": "an error of 0.44 eV, against a bar of 0.40 and 0.38 for predicting no change", "work of separation": "an error in a change of 1.04 J/m², against a bar of 0.45 and 0.54 for predicting no change"}}, "known_limit": "Against measurements of liquid metals on crystals with a gap, this method's works of separation did worse than predicting no change. They are those of ideal, clean faces, and can be many times the measured ones, above all on diamond, SiC and nitrides.", "warnings": ["Nothing tests how far the two crystals would react in time, or whether this interface could be grown. Other faces, endings or oxygen contents can give very different values."], "caution": "Some of these results are doubtful; see the notes after them.", "substrate": {"formula": "BaTiO3", "space_group": "Amm2", "lattice_lengths_A": [3.972, 5.668, 5.683], "face": "(010)", "cells_in_the_ending": 1, "outer_planes_before_relaxing": "O, BaTiO at 1.4 Å, O₂ at 2.8 Å (the cut goes through a plane of O₂, and leaves it partly filled, with O)", "on_the_relaxed_bare_face": "each element's outermost atom lies at a depth of 0.0 Å for O, 1.1 Å for Ba and 1.2 Å for Ti", "hse06_gap_eV": 3.52, "r2scan_rvv10_gap_without_spin_orbit_coupling_eV": 2.44, "spin_orbit_coupling_included": true, "bare_ionisation_energy_eV": 6.99, "bare_electron_affinity_eV": 3.48}, "film": {"formula": "ZrMo2", "space_group": "Fd-3m", "lattice_lengths_A": [7.587, 7.587, 7.587], "face": "(100)", "cells_in_the_ending": 1, "outer_planes_before_relaxing": "Zr, Mo₂ at 0.9 Å, Zr at 1.9 Å, Mo₂ at 2.8 Å", "on_the_relaxed_bare_face": "each element's outermost atom lies at a depth of 0.0 Å for Zr and 0.8 Å for Mo", "note": "The lattice lengths are the unstrained crystal's, and the bare levels the strained film's.", "bare_work_function_eV": 3.49}, "fit": "3 cells of ZrMo₂(100) on 4 of BaTiO₃(010), with [001] along [100], in 90.3 Å² and 203 atoms; the film is strained by +4.7% and −0.1% in the plane and −2.0% along its normal", "values": {"electron_barrier_eV": 0.14, "hole_barrier_eV": 3.38, "work_of_separation_J_per_m2": 2.19, "shortest_distance_across_A": 2.05, "interface_dipole_eV": -0.13}, "standard_errors": {"electron_barrier_eV": 0.2, "hole_barrier_eV": 0.2, "interface_dipole_eV": 0.2}, "definitions": {"electron_barrier_eV": "The substrate's conduction edge less the Fermi level.", "hole_barrier_eV": "The Fermi level less the substrate's valence edge.", "work_of_separation_J_per_m2": "The energy to part the interface into two relaxed slabs, with the film still strained.", "shortest_distance_across_A": "The shortest distance between an atom of the substrate and one of the film.", "interface_dipole_eV": "How far joining raises the film's levels against the substrate's, from where a common vacuum level puts them.", "standard_errors": "Rough allowances for tied endings, a field in a slab, charge in r²SCAN's bands or a semimetal's gap on the k-mesh. They aren't statistical, and leave out the method's own error."}, "search": ["the learned potential PET-MAD, with D3's dispersion, relaxed 32 placings of 2 pairs of endings, and has a work of separation of 2.20 J/m² for this one", "BaTiO₃ ends, before relaxing and in one cell of its face, in O, BaTiO at 1.4 Å, O₂ at 2.8 Å (the cut goes through a plane of O₂, and leaves it partly filled, with O)", "ZrMo₂ ends, before relaxing and in one cell of its face, in Zr, Mo₂ at 0.9 Å, Zr at 1.9 Å, Mo₂ at 2.8 Å"], "other_endings": ["in the same DFT with ZrMo₂ ending in Mo₂, Zr at 0.9 Å, Mo₂ at 1.9 Å, Zr at 2.8 Å, which ranks 0.30 J/m² behind: electron barrier 0.18 eV, hole barrier 3.33 eV, dipole +0.26 eV and work of separation 1.87 J/m², with a bare work function of 3.92 eV for ZrMo₂ and Mo–O nearest across (its joined cell's furthest atom, of O, moved 1.65 Å; less sure, for charge in r²SCAN's own bands and a rearranged joined cell)"], "bonding": "shortest distance across 2.05 Å (Mo–O, the film's atom first); contacts within 1.17 times their covalent radii and 0.7 Å of both atoms' shortest: Mo–O 5.5 per nm² at 2.05–2.29 Å, Zr–O 7.8 per nm² at 2.08–2.60 Å, Mo–Ba 1.1 per nm² at 3.54 Å", "structure": {"cell_A": [[-7.943, 0.0, 0.0], [-3.972, -11.367, 0.0], [0.0, 0.0, 46.08]], "symbols": "O Ba Ti O O O Ba Ti O O O Ba Ti O O O Ba Ti O O O Ba Ti O O O Ba Ti O O O Ba Ti O O O Ba Ti O O O Ba Ti O O O Ba Ti O O O Ba Ti O O O Ba Ti O O O Ba Ti O O O Ba Ti O O O Ba Ti O O O Ba Ti O O O Ba Ti O O O Ba Ti O O O Ba Ti O O O Ba Ti O O O Ba Ti O O O Ba Ti O O O Ba Ti O O O Ba Ti O O O Ba Ti O O O Ba Ti O O O Ba Ti O O O Ba Ti O O Mo Mo Zr Mo Mo Zr Mo Mo Zr Mo Mo Zr Mo Mo Zr Mo Mo Zr Mo Mo Zr Mo Mo Zr Mo Mo Zr Mo Mo Zr Mo Mo Zr Mo Mo Zr Mo Mo Zr Mo Mo Zr Mo Mo Zr Mo Mo Zr Mo Mo Zr Mo Mo Zr Mo Mo Zr Mo Mo Zr Mo Mo Zr", "substrate_atoms": 140, "positions_from_the_learned_potential_A": [[-5.96, -4.27, 6.97], [-7.94, -5.68, 8.03], [-5.95, -3.06, 8.21], [-7.95, -2.67, 8.13], [-5.96, -4.17, 9.63], [-5.96, -1.25, 9.52], [-7.94, -2.83, 11.01], [-5.95, -0.08, 10.96], [-7.95, -5.62, 10.96], [-5.96, -1.33, 12.38], [-5.96, -4.17, 12.42], [-7.94, -5.68, 13.82], [-5.96, -2.9, 13.82], [-7.94, -2.76, 13.82], [-5.96, -4.17, 15.21], [-5.96, -1.33, 15.26], [-7.94, -2.83, 16.65], [-5.96, -0.06, 16.65], [-7.94, -5.61, 16.65], [-5.96, -1.33, 18.05], [-5.96, -4.17, 18.09], [-7.94, -5.68, 19.49], [-5.96, -2.9, 19.49], [-7.94, -2.76, 19.49], [-5.96, -4.2, 20.95], [-5.96, -1.35, 20.96], [-7.97, -2.79, 22.32], [-9.93, -11.35, 22.24], [-7.94, -5.63, 22.35], [-5.99, -1.35, 23.75], [-6.01, -4.2, 23.87], [-7.97, -5.59, 25.15], [-5.88, -2.66, 25.02], [-7.92, -2.76, 25.45], [-5.9, -1.37, 26.53], [-1.99, -4.27, 6.97], [-3.97, -5.68, 8.03], [-1.98, -3.06, 8.21], [-3.98, -2.67, 8.13], [-1.99, -4.17, 9.63], [-1.99, -1.25, 9.52], [-3.97, -2.83, 11.01], [-1.98, -0.08, 10.96], [-3.97, -5.62, 10.96], [-1.99, -1.33, 12.38], [-1.99, -4.17, 12.42], [-3.97, -5.68, 13.82], [-1.99, -2.9, 13.82], [-3.97, -2.76, 13.82], [-1.99, -4.17, 15.21], [-1.99, -1.33, 15.26], [-3.97, -2.83, 16.65], [-1.99, -0.06, 16.65], [-3.97, -5.61, 16.65], [-1.99, -1.33, 18.05], [-1.99, -4.17, 18.09], [-3.97, -5.68, 19.49], [-1.99, -2.9, 19.49], [-3.97, -2.76, 19.49], [-1.98, -4.21, 20.93], [-1.98, -1.36, 21.01], [-3.95, -2.8, 22.28], [-5.95, -11.35, 22.31], [-3.98, -5.61, 22.36], [-1.94, -1.36, 23.93], [-1.94, -4.21, 23.82], [-3.99, -5.61, 24.9], [-2.04, -2.81, 25.19], [-3.99, -2.79, 25.11], [-2.19, -4.27, 26.74], [-5.96, -9.95, 6.97], [-7.94, -11.36, 8.03], [-5.95, -8.74, 8.21], [-7.95, -8.35, 8.13], [-5.96, -9.85, 9.63], [-5.96, -6.93, 9.52], [-7.94, -8.51, 11.01], [-5.95, -5.77, 10.96], [-7.95, -11.3, 10.96], [-5.96, -7.01, 12.38], [-5.96, -9.85, 12.42], [-7.94, -11.36, 13.82], [-5.96, -8.58, 13.82], [-7.94, -8.45, 13.82], [-5.96, -9.85, 15.21], [-5.96, -7.01, 15.26], [-7.94, -8.52, 16.65], [-5.96, -5.74, 16.65], [-7.94, -11.29, 16.65], [-5.96, -7.01, 18.05], [-5.96, -9.85, 18.09], [-7.94, -11.36, 19.49], [-5.96, -8.58, 19.49], [-7.94, -8.45, 19.49], [-5.96, -9.89, 20.94], [-5.96, -7.04, 20.99], [-7.93, -8.48, 22.3], [-5.99, -5.65, 22.28], [-7.94, -11.32, 22.39], [-5.97, -7.03, 23.86], [-5.95, -9.87, 23.84], [-7.91, -11.36, 25.11], [-5.9, -8.45, 25.11], [-7.93, -8.42, 25.27], [-6.0, -9.74, 26.83], [-9.93, -9.95, 6.97], [-11.91, -11.36, 8.03], [-9.92, -8.74, 8.21], [-3.98, -8.35, 8.13], [-9.93, -9.85, 9.63], [-9.93, -6.93, 9.52], [-3.97, -8.51, 11.01], [-9.92, -5.77, 10.96], [-3.97, -11.3, 10.96], [-9.93, -7.01, 12.38], [-9.93, -9.85, 12.42], [-3.97, -11.36, 13.82], [-9.93, -8.58, 13.82], [-3.97, -8.45, 13.82], [-9.93, -9.85, 15.21], [-9.93, -7.01, 15.26], [-3.97, -8.52, 16.65], [-9.93, -5.74, 16.65], [-3.97, -11.29, 16.65], [-9.93, -7.01, 18.05], [-9.93, -9.85, 18.09], [-3.97, -11.36, 19.49], [-9.93, -8.58, 19.49], [-3.97, -8.45, 19.49], [-9.92, -9.9, 20.92], [-9.93, -7.04, 20.99], [-3.98, -8.47, 22.26], [-9.9, -5.66, 22.29], [-3.97, -11.29, 22.37], [-9.92, -7.01, 23.84], [-9.93, -9.86, 23.76], [-3.98, -11.18, 25.14], [-9.97, -8.54, 25.02], [-3.95, -8.41, 25.24], [-9.77, -9.69, 26.56], [-6.63, -2.78, 39.1], [-0.98, -0.75, 39.11], [-3.82, -1.75, 38.34], [-6.79, -0.81, 37.5], [-8.8, -2.7, 37.5], [-5.81, -3.65, 36.51], [-10.77, -10.29, 35.66], [-4.81, -0.81, 35.66], [-7.79, -1.76, 34.71], [-6.8, -4.6, 33.78], [-4.82, -2.7, 33.78], [-9.78, -11.23, 32.85], [-6.82, -2.68, 31.94], [-0.84, -0.78, 31.88], [-3.8, -1.72, 30.97], [-6.78, -0.78, 30.04], [-8.81, -2.69, 30.08], [-5.81, -3.7, 29.32], [-10.76, -9.99, 28.31], [-4.8, -1.09, 28.26], [-7.67, -2.08, 27.48], [-2.66, -6.57, 39.1], [-4.96, -4.54, 39.11], [-7.79, -5.54, 38.34], [-2.82, -4.6, 37.5], [-4.83, -6.49, 37.5], [-9.78, -7.44, 36.51], [-2.83, -2.71, 35.66], [-8.78, -4.59, 35.66], [-3.82, -5.55, 34.71], [-10.77, -8.39, 33.78], [-8.79, -6.49, 33.78], [-1.84, -3.65, 32.85], [-2.85, -6.52, 31.98], [-4.82, -4.58, 31.98], [-7.78, -5.55, 31.08], [-2.79, -4.57, 30.25], [-4.84, -6.54, 30.16], [-9.77, -7.37, 29.36], [-2.81, -2.54, 28.22], [-8.74, -4.72, 28.39], [-3.66, -5.43, 27.86], [-6.63, -10.36, 39.1], [-8.93, -8.33, 39.11], [-3.82, -9.33, 38.34], [-6.79, -8.39, 37.5], [-8.8, -10.28, 37.5], [-5.81, -11.23, 36.51], [-6.8, -6.5, 35.66], [-4.81, -8.38, 35.66], [-7.79, -9.33, 34.71], [-2.83, -0.81, 33.78], [-4.82, -10.28, 33.78], [-5.81, -7.44, 32.85], [-6.79, -10.31, 31.86], [-8.77, -8.42, 31.96], [-3.85, -9.35, 30.97], [-6.8, -8.4, 30.09], [-8.8, -10.28, 30.0], [-5.82, -11.2, 28.88], [-6.76, -6.35, 28.35], [-4.74, -8.48, 28.13], [-7.88, -8.96, 27.4]], "relaxed_positions_A": [[-5.96, -4.27, 6.97], [-7.94, -5.68, 8.03], [-5.95, -3.06, 8.21], [-7.95, -2.67, 8.13], [-5.96, -4.17, 9.63], [-5.96, -1.25, 9.52], [-7.94, -2.83, 11.01], [-5.95, -0.08, 10.96], [-7.95, -5.62, 10.96], [-5.96, -1.33, 12.38], [-5.96, -4.17, 12.42], [-7.94, -5.68, 13.82], [-5.96, -2.9, 13.82], [-7.94, -2.76, 13.82], [-5.96, -4.17, 15.21], [-5.96, -1.33, 15.26], [-7.94, -2.83, 16.65], [-5.96, -0.06, 16.65], [-7.94, -5.61, 16.65], [-5.96, -1.33, 18.05], [-5.96, -4.17, 18.09], [-7.94, -5.68, 19.49], [-5.96, -2.9, 19.49], [-7.94, -2.76, 19.49], [-5.97, -4.21, 20.94], [-5.96, -1.36, 20.95], [-7.96, -2.8, 22.31], [-9.93, -11.35, 22.23], [-7.94, -5.63, 22.36], [-6.01, -1.36, 23.76], [-6.01, -4.21, 23.87], [-7.96, -5.61, 25.2], [-5.9, -2.68, 25.03], [-7.93, -2.75, 25.46], [-5.86, -1.44, 26.56], [-1.99, -4.27, 6.97], [-3.97, -5.68, 8.03], [-1.98, -3.06, 8.21], [-3.98, -2.67, 8.13], [-1.99, -4.17, 9.63], [-1.99, -1.25, 9.52], [-3.97, -2.83, 11.01], [-1.98, -0.08, 10.96], [-3.97, -5.62, 10.96], [-1.99, -1.33, 12.38], [-1.99, -4.17, 12.42], [-3.97, -5.68, 13.82], [-1.99, -2.9, 13.82], [-3.97, -2.76, 13.82], [-1.99, -4.17, 15.21], [-1.99, -1.33, 15.26], [-3.97, -2.83, 16.65], [-1.99, -0.06, 16.65], [-3.97, -5.61, 16.65], [-1.99, -1.33, 18.05], [-1.99, -4.17, 18.09], [-3.97, -5.68, 19.49], [-1.99, -2.9, 19.49], [-3.97, -2.76, 19.49], [-1.98, -4.22, 20.93], [-1.98, -1.37, 21.0], [-3.96, -2.8, 22.27], [-5.95, -11.35, 22.29], [-3.97, -5.6, 22.36], [-1.94, -1.37, 23.92], [-1.91, -4.21, 23.84], [-3.99, -5.63, 24.89], [-2.06, -2.85, 25.14], [-3.98, -2.8, 25.09], [-2.25, -4.18, 26.75], [-5.96, -9.95, 6.97], [-7.94, -11.36, 8.03], [-5.95, -8.74, 8.21], [-7.95, -8.35, 8.13], [-5.96, -9.85, 9.63], [-5.96, -6.93, 9.52], [-7.94, -8.51, 11.01], [-5.95, -5.77, 10.96], [-7.95, -11.3, 10.96], [-5.96, -7.01, 12.38], [-5.96, -9.85, 12.42], [-7.94, -11.36, 13.82], [-5.96, -8.58, 13.82], [-7.94, -8.45, 13.82], [-5.96, -9.85, 15.21], [-5.96, -7.01, 15.26], [-7.94, -8.52, 16.65], [-5.96, -5.74, 16.65], [-7.94, -11.29, 16.65], [-5.96, -7.01, 18.05], [-5.96, -9.85, 18.09], [-7.94, -11.36, 19.49], [-5.96, -8.58, 19.49], [-7.94, -8.45, 19.49], [-5.96, -9.9, 20.94], [-5.96, -7.04, 20.99], [-7.93, -8.49, 22.3], [-5.99, -5.65, 22.27], [-7.95, -11.31, 22.39], [-5.98, -7.04, 23.86], [-5.96, -9.88, 23.86], [-7.92, -11.38, 25.1], [-5.9, -8.46, 25.09], [-7.94, -8.42, 25.3], [-6.0, -9.74, 26.83], [-9.93, -9.95, 6.97], [-11.91, -11.36, 8.03], [-9.92, -8.74, 8.21], [-3.98, -8.35, 8.13], [-9.93, -9.85, 9.63], [-9.93, -6.93, 9.52], [-3.97, -8.51, 11.01], [-9.92, -5.77, 10.96], [-3.97, -11.3, 10.96], [-9.93, -7.01, 12.38], [-9.93, -9.85, 12.42], [-3.97, -11.36, 13.82], [-9.93, -8.58, 13.82], [-3.97, -8.45, 13.82], [-9.93, -9.85, 15.21], [-9.93, -7.01, 15.26], [-3.97, -8.52, 16.65], [-9.93, -5.74, 16.65], [-3.97, -11.29, 16.65], [-9.93, -7.01, 18.05], [-9.93, -9.85, 18.09], [-3.97, -11.36, 19.49], [-9.93, -8.58, 19.49], [-3.97, -8.45, 19.49], [-9.93, -9.9, 20.91], [-9.93, -7.05, 20.99], [-3.98, -8.48, 22.26], [-9.9, -5.67, 22.27], [-3.98, -11.28, 22.37], [-9.91, -7.03, 23.86], [-9.93, -9.87, 23.77], [-3.99, -11.2, 25.13], [-9.96, -8.55, 25.04], [-3.96, -8.43, 25.25], [-9.76, -9.73, 26.58], [-6.62, -2.8, 39.14], [-0.97, -0.76, 39.15], [-3.8, -1.76, 38.39], [-6.77, -0.82, 37.54], [-8.78, -2.71, 37.54], [-5.79, -3.66, 36.56], [-10.76, -10.3, 35.7], [-4.79, -0.82, 35.7], [-7.78, -1.77, 34.76], [-6.79, -4.61, 33.83], [-4.8, -2.71, 33.83], [-9.76, -11.24, 32.9], [-6.81, -2.67, 32.0], [-0.84, -0.8, 31.94], [-3.8, -1.74, 31.05], [-6.78, -0.8, 30.07], [-8.8, -2.7, 30.11], [-5.78, -3.74, 29.36], [-10.76, -10.05, 28.35], [-4.79, -1.08, 28.31], [-7.7, -2.07, 27.49], [-2.64, -6.58, 39.14], [-4.94, -4.55, 39.15], [-7.77, -5.55, 38.39], [-2.8, -4.61, 37.54], [-4.81, -6.5, 37.54], [-9.76, -7.45, 36.56], [-2.82, -2.72, 35.7], [-8.76, -4.6, 35.7], [-3.81, -5.56, 34.76], [-10.76, -8.4, 33.83], [-8.77, -6.5, 33.83], [-1.82, -3.66, 32.9], [-2.83, -6.52, 32.04], [-4.82, -4.6, 32.03], [-7.77, -5.56, 31.14], [-2.82, -4.59, 30.28], [-4.82, -6.55, 30.16], [-9.76, -7.37, 29.4], [-2.89, -2.57, 28.25], [-8.78, -4.67, 28.45], [-3.67, -5.49, 27.85], [-6.62, -10.37, 39.14], [-8.91, -8.34, 39.15], [-3.8, -9.34, 38.39], [-6.77, -8.4, 37.54], [-8.78, -10.29, 37.54], [-5.79, -11.24, 36.56], [-6.79, -6.51, 35.7], [-4.79, -8.39, 35.7], [-7.78, -9.34, 34.76], [-2.81, -0.82, 33.83], [-4.8, -10.29, 33.83], [-5.79, -7.45, 32.9], [-6.77, -10.3, 31.94], [-8.76, -8.44, 32.02], [-3.83, -9.35, 31.05], [-6.77, -8.4, 30.12], [-8.77, -10.28, 30.05], [-5.8, -11.2, 28.98], [-6.75, -6.41, 28.43], [-4.7, -8.54, 28.13], [-7.85, -9.01, 27.42]], "largest_force_eV_per_A": 0.06}, "notes_on_the_results": {"warnings": ["BaTiO₃'s bare levels, and so the dipole, are those of its partly filled plane, and may be far from a real surface's. So may the line-up, where the crystals hardly bond.", "The Fermi level has reached r²SCAN's own conduction band, whose carriers hold it back, so the barriers are less sure. The edges are read just behind the relaxed atoms.", "The joined cell has rearranged, moving an atom of O in BaTiO₃ by 2.7 Å, and another search could end elsewhere."]}, "run_times": ["structure search with the learned potential PET-MAD and D3 (203 atoms): 394 s on 16 vCPUs (Intel Xeon).", "r²SCAN+rVV10 potentials and edges of a bulk crystal in our DFT code (5 atoms): 17 s on 16 vCPUs (Intel Xeon).", "HSE06 band edges of a bulk crystal in our DFT code (5 atoms): 19 s on 16 vCPUs (Intel Xeon).", "r²SCAN+rVV10 relaxation of a slab in our DFT code, 5 runs (63 to 203 atoms): 135 to 1,926 s each on 16 vCPUs (Intel Xeon).", "r²SCAN+rVV10 single point of a slab in our DFT code, 2 runs (203 atoms): 303 to 307 s each on 60 vCPUs (AMD EPYC).", "r²SCAN+rVV10 single point of a slab in our DFT code, 3 runs (63 to 140 atoms): 98 to 398 s each on 16 vCPUs (Intel Xeon)."]}